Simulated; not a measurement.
{"series": "Covers on the 3.00 nm (010) film of NiSi (MnP type)", "what_changes": "the element on its upper face, at 3.5 atoms per nm²", "about": "These values are gathered from the members' own records, and the series may have further members that aren't given here. A pair of members is compared in the methods that have both. The methods disagree on it if two put it in opposite orders, each by more than any stated margin, and it's otherwise too close to tell if one is within that margin. Signs are counted likewise. A percentage is null where the mean size is within the margin. Agreement between methods doesn't show that they're right.", "quantities": [{"quantity": "the change in the ballistic conductance along [100], in % of the bare film's", "methods_and_checks": ["Plane-wave DFT in VASP, for perfect, free-standing cuts through the crystal, relaxed in r²SCAN, and scaled to each other method's lattice. The cover has one atom in each repeat of the bare film, or 3.5 per nm². It's perfectly ordered, so it changes the bands but scatters nothing. Its atoms lie 5.1 Å apart, in rows that are 5.6 Å apart and run at 0° to [100] and 90° to [001]. Sizes are nominal. The ballistic conductance counts the open channels at 300 K, and isn't a resistivity. It hasn't been checked against measurements."], "members": [{"member": "F", "r²SCAN": -6.0, "PBEsol": -6.0, "RPBE": -6.0}, {"member": "H", "r²SCAN": -10.0, "PBEsol": -10.0, "RPBE": -10.0}, {"member": "N", "r²SCAN": -9.0, "PBEsol": -10.0, "RPBE": -10.0}, {"member": "O", "r²SCAN": -13.0, "PBEsol": -12.0, "RPBE": -10.0}], "agreement": {"margin": 3.0, "all methods": {"on_each_member's_sign": {"agree": 4, "disagree": 0}, "on_each_pair's_order": {"agree": 2, "disagree": 0, "too_close_to_tell": 4}}, "PBEsol against r²SCAN": {"on_each_member's_sign": {"agree": 4, "disagree": 0}, "on_each_pair's_order": {"agree": 2, "disagree": 0, "too_close_to_tell": 4}, "mean_difference": 0.0, "mean_absolute_difference_as_percent_of_the_mean_size": 5.3, "mean_absolute_difference_in_changes_between_members_as_percent_of_their_mean_size": 27.3}, "RPBE against r²SCAN": {"on_each_member's_sign": {"agree": 4, "disagree": 0}, "on_each_pair's_order": {"agree": 2, "disagree": 0, "too_close_to_tell": 4}, "mean_difference": 0.5, "mean_absolute_difference_as_percent_of_the_mean_size": 10.5, "mean_absolute_difference_in_changes_between_members_as_percent_of_their_mean_size": 54.5}}}, {"quantity": "the change in the ballistic conductance along [001], in % of the bare film's", "methods_and_checks": ["Plane-wave DFT in VASP, for perfect, free-standing cuts through the crystal, relaxed in r²SCAN, and scaled to each other method's lattice. The cover has one atom in each repeat of the bare film, or 3.5 per nm². It's perfectly ordered, so it changes the bands but scatters nothing. Its atoms lie 5.1 Å apart, in rows that are 5.6 Å apart and run at 0° to [100] and 90° to [001]. Sizes are nominal. The ballistic conductance counts the open channels at 300 K, and isn't a resistivity. It hasn't been checked against measurements."], "members": [{"member": "F", "r²SCAN": -10.0, "PBEsol": -10.0, "RPBE": -9.0}, {"member": "H", "r²SCAN": -15.0, "PBEsol": -15.0, "RPBE": -10.0}, {"member": "N", "r²SCAN": -13.0, "PBEsol": -14.0, "RPBE": -14.0}, {"member": "O", "r²SCAN": -17.0, "PBEsol": -17.0, "RPBE": -16.0}], "agreement": {"margin": 3.0, "all methods": {"on_each_member's_sign": {"agree": 4, "disagree": 0}, "on_each_pair's_order": {"agree": 1, "disagree": 0, "too_close_to_tell": 5}}, "PBEsol against r²SCAN": {"on_each_member's_sign": {"agree": 4, "disagree": 0}, "on_each_pair's_order": {"agree": 2, "disagree": 0, "too_close_to_tell": 4}, "mean_difference": -0.25, "mean_absolute_difference_as_percent_of_the_mean_size": 1.8, "mean_absolute_difference_in_changes_between_members_as_percent_of_their_mean_size": 13.0}, "RPBE against r²SCAN": {"on_each_member's_sign": {"agree": 4, "disagree": 0}, "on_each_pair's_order": {"agree": 1, "disagree": 0, "too_close_to_tell": 5}, "mean_difference": 1.5, "mean_absolute_difference_as_percent_of_the_mean_size": 14.5, "mean_absolute_difference_in_changes_between_members_as_percent_of_their_mean_size": 78.3}}}]}